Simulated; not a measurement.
{"material": "R-3m Bi₂Te₃(0001) on Fd-3m Si(111)", "family": "junctions of semiconductors and insulators", "design": {"substrate": "Si", "film": "Bi2Te3", "fit": 1}, "method": "One abrupt interface between two stoichiometric slabs in vacuum, at 0 K, with the film strained to the substrate. Indices are on the axes of each space group's standard setting. Each crystal was relaxed beforehand in r²SCAN+rVV10 in VASP. The learned potential PET-MAD ranked its faces and endings, and with D3 chose the arrangement, and but for magnetic metals and some other magnets set the film's thinning and inner displacements and each slab's far face, which DFT holds as they are. r²SCAN+rVV10 in our DFT code (PAW, 480 eV, dipole correction) relaxed up to 6 Å on each side of the interface, and the same atoms of each slab alone, for up to three pairs of endings. The values are those of the pair with the highest work of separation less the cost of its two cuts, which is the potential's less what the bare slabs gain in DFT. A bare slab of diamond, Si, Ge or SiC is then run again, as a single point, from parallel and opposed spins on its atoms that lack a fourth neighbour. If that lowers it by over 0.02 J/m², the joined cell is run from the same start. A cell that spin lowers by over 0.005 J/m², and leaves with a force of over 0.3 eV/Å, is relaxed again with it, and each cell's lowest state counts. That is done for the first pair of endings, and for any other that trails it by less than the first's bare slabs gain plus 0.15 J/m², and their ranking then counts each joined cell's gain too. Band edges are those of the unstrained bulk crystals in HSE06, plus any spin–orbit shift, lined up by the atoms' potentials in each slab's middle, and followed to the interface along any field there. The spin–orbit shifts of Bi₂Te₃ are HSE06's own, on that build. They're how far the whole zone's edges move, against the mean potential, when the coupling is turned on.", "check_against_measurements": {"summary": "The valence offsets were compared with published measurements on 103 pairs, whatever face was measured, and the conduction offsets on 40, many of them derived from measured gaps. They were 0.91 and 0.93 eV off (root mean square). Half of the valence offsets were within 0.38 eV, but 19 missed by over 1 eV, and the worst by 3.9 eV. Sorted afterwards, those with a face that is said to be made neutral by a partly filled plane, or with a warning of a field, did no better than predicting no change, and those with a gap of over 6 eV were about 1.2 eV off. The work and the dipole are unchecked. About a fifth of the library was added after this comparison: most of its magnets, ordered alloys and semimetals, every crystal of over 24 atoms, and those with Pr, Nd or a noble gas.", "properties": {"valence offset": {"bar": "missed, with a mean error in a change of 0.92 eV, against a bar of 0.35 and 1.76 for predicting no change", "least_change_taken_as_resolved": "0.95 eV"}, "conduction offset": {"bar": "missed, with a mean error in a change of 0.70 eV, against a bar of 0.35 and 1.42 for predicting no change", "least_change_taken_as_resolved": "0.95 eV"}}}, "known_limit": "Our DFT code often warns that a k-mesh, which is shifted off Γ, lacks the crystal's symmetry. For 107 bulk crystals with that warning, the HSE06 gaps were within 0.1 eV of VASP's. Its effect on the slabs is untested.", "warnings": ["Nothing tests how far the two crystals would react in time, or whether this interface could be grown. Other faces, endings or oxygen contents can give very different values."], "caution": "Some of these results are doubtful; see the notes after them.", "substrate": {"formula": "Si", "space_group": "Fd-3m", "lattice_lengths_A": [5.431, 5.431, 5.431], "face": "(111)", "cells_in_the_ending": 1, "outer_planes_before_relaxing": "Si, Si at 0.8 Å", "hse06_gap_eV": 1.12, "r2scan_rvv10_gap_without_spin_orbit_coupling_eV": 0.72, "spin_orbit_coupling_included": false, "bare_ionisation_energy_eV": 5.17, "bare_electron_affinity_eV": 4.06}, "film": {"formula": "Bi2Te3", "space_group": "R-3m", "lattice_lengths_A": [4.393, 4.393, 31.582], "face": "(0001)", "cells_in_the_ending": 1, "outer_planes_before_relaxing": "Te, Bi at 1.7 Å", "on_the_relaxed_bare_face": "each element's outermost atom lies at a depth of 0.0 Å for Te and 1.7 Å for Bi", "note": "The lattice lengths are the unstrained crystal's, and the bare levels the strained film's.", "hse06_gap_eV": 0.08, "r2scan_rvv10_gap_without_spin_orbit_coupling_eV": 0.72, "spin_orbit_coupling_included": true, "bare_ionisation_energy_eV": 5.35, "bare_electron_affinity_eV": 5.27}, "fit": "3 cells of Bi₂Te₃(0001) on 4 of Si(111), with [1-100] along [10-1], in 51.1 Å² and 113 atoms; the film is strained by +0.9% and +0.9% in the plane and −1.1% along its normal", "values": {"valence_offset_eV": 0.11, "conduction_offset_eV": -0.92, "work_of_separation_J_per_m2": 0.93, "shortest_distance_across_A": 2.62, "interface_dipole_eV": 0.29, "alignment": "between types I and II, as the two valence edges are nearly level"}, "standard_errors": {}, "definitions": {"valence_offset_eV": "The film's valence edge less the substrate's.", "conduction_offset_eV": "The film's conduction edge less the substrate's.", "work_of_separation_J_per_m2": "The energy to part the interface into two relaxed slabs, with the film still strained.", "shortest_distance_across_A": "The shortest distance between an atom of the substrate and one of the film.", "interface_dipole_eV": "How far joining raises the film's levels against the substrate's, from where a common vacuum level puts them."}, "search": ["the learned potential PET-MAD, with D3's dispersion, relaxed 32 placings, and has a work of separation of 1.13 J/m² for this one", "Si ends, before relaxing and in one cell of its face, in Si, Si at 0.8 Å", "Bi₂Te₃ ends, before relaxing and in one cell of its face, in Te, Bi at 1.7 Å", "the far face of Si, away from the interface, is capped with hydrogen, which the count of atoms includes"], "other_endings": [], "bonding": "shortest distance across 2.62 Å (Te–Si, the film's atom first); contacts within 1.17 times their covalent radii and 0.7 Å of both atoms' shortest: Te–Si 5.9 per nm² at 2.62 Å, Bi–Si 2.0 per nm² at 2.70 Å", "structure": {"cell_A": [[7.681, 0.0, 0.0], [-3.84, 6.652, 0.0], [0.0, 0.0, 69.12]], "symbols": "Si Si Si Si Si Si Si Si Si Si Si Si Si Si Si Si H Si Si Si Si Si Si Si Si Si Si Si Si Si Si Si Si H Si Si Si Si Si Si Si Si Si Si Si Si Si Si Si Si H Si Si Si Si Si Si Si Si Si Si Si Si Si Si Si Si H Te Bi Te Bi Te Te Bi Te Bi Te Te Bi Te Bi Te Te Bi Te Bi Te Te Bi Te Bi Te Te Bi Te Bi Te Te Bi Te Bi Te Te Bi Te Bi Te Te Bi Te Bi Te", "substrate_atoms": 68, "positions_from_the_learned_potential_A": [[0.01, 0.0, 8.53], [1.93, 1.11, 9.28], [1.93, 1.11, 11.63], [0.01, 2.22, 12.41], [-0.0, 2.22, 14.76], [0.0, 0.0, 15.54], [0.0, 0.0, 17.89], [1.92, 1.11, 18.68], [1.92, 1.11, 21.03], [0.0, 2.22, 21.81], [0.0, 2.22, 24.16], [0.0, 0.0, 24.95], [-3.82, 6.65, 27.3], [1.93, 1.13, 28.07], [1.92, 1.16, 30.42], [-0.01, 2.22, 31.22], [0.01, 0.01, 7.03], [-1.91, 3.33, 8.53], [0.01, 4.44, 9.28], [0.01, 4.44, 11.63], [-1.91, 5.55, 12.41], [-1.92, 5.54, 14.76], [-1.92, 3.33, 15.54], [-1.92, 3.33, 17.89], [-0.0, 4.43, 18.68], [-0.0, 4.43, 21.03], [-1.92, 5.54, 21.81], [-1.92, 5.54, 24.16], [-1.92, 3.33, 24.95], [5.74, 3.3, 27.3], [-0.04, 4.43, 28.07], [-0.07, 4.42, 30.42], [-1.96, 5.6, 31.18], [-1.91, 3.33, 7.03], [3.85, 0.0, 8.53], [5.77, 1.11, 9.28], [5.77, 1.11, 11.63], [3.85, 2.22, 12.41], [3.84, 2.22, 14.76], [3.84, 0.0, 15.54], [3.84, 0.0, 17.89], [5.76, 1.11, 18.68], [5.76, 1.11, 21.03], [3.84, 2.22, 21.81], [3.84, 2.22, 24.16], [3.84, 0.0, 24.95], [-0.01, 6.65, 27.29], [5.77, 1.08, 28.07], [5.79, 1.07, 30.43], [3.9, 2.21, 31.18], [3.85, 0.01, 7.03], [1.93, 3.33, 8.53], [3.85, 4.44, 9.28], [3.85, 4.44, 11.63], [1.93, 5.55, 12.41], [1.92, 5.54, 14.76], [1.92, 3.33, 15.54], [1.92, 3.33, 17.89], [3.84, 4.43, 18.68], [3.84, 4.43, 21.03], [1.92, 5.54, 21.81], [1.92, 5.54, 24.16], [1.92, 3.33, 24.95], [1.9, 3.34, 27.3], [3.83, 4.43, 28.08], [3.83, 4.43, 30.44], [1.87, 5.48, 31.17], [1.93, 3.33, 7.03], [2.56, 2.22, 62.09], [0.0, 2.22, 60.4], [-2.56, 6.65, 58.35], [2.56, 2.21, 56.34], [-0.0, 2.21, 54.64], [-2.56, 6.65, 51.66], [2.56, 6.65, 49.96], [-0.0, 2.21, 47.94], [-2.56, 6.65, 45.92], [2.56, 6.65, 44.22], [-0.0, 2.21, 41.24], [-2.56, 6.65, 39.54], [2.5, 2.21, 37.48], [0.0, 2.22, 33.9], [-2.29, 6.17, 33.68], [-1.28, 4.43, 62.09], [3.84, 4.43, 60.4], [5.12, 2.22, 58.35], [-1.28, 4.43, 56.34], [3.84, 4.43, 54.64], [5.12, 2.21, 51.66], [2.56, 2.21, 49.96], [3.84, 4.43, 47.94], [5.12, 2.21, 45.92], [2.56, 2.21, 44.22], [3.84, 4.43, 41.24], [5.12, 2.21, 39.54], [-1.25, 4.38, 37.47], [3.84, 4.42, 35.76], [4.56, 2.21, 33.68], [2.56, 6.65, 62.09], [0.0, 6.65, 60.4], [1.28, 4.43, 58.35], [2.56, 6.65, 56.34], [-0.0, 6.65, 54.64], [1.28, 4.43, 51.66], [-1.28, 4.43, 49.96], [-0.0, 6.65, 47.94], [1.28, 4.43, 45.92], [-1.28, 4.43, 44.22], [-0.0, 6.65, 41.24], [1.28, 4.43, 39.54], [6.43, 0.05, 37.47], [-0.0, 6.65, 35.79], [1.56, 4.91, 33.68]], "relaxed_positions_A": [[0.01, 0.0, 8.53], [1.93, 1.11, 9.28], [1.93, 1.11, 11.63], [0.01, 2.22, 12.41], [0.0, 2.22, 14.76], [0.0, 0.0, 15.54], [0.0, 0.0, 17.89], [1.92, 1.11, 18.68], [1.92, 1.11, 21.03], [0.0, 2.22, 21.81], [0.0, 2.22, 24.16], [0.0, 0.0, 24.95], [-3.82, 6.65, 27.3], [1.93, 1.13, 28.08], [1.93, 1.14, 30.43], [-0.01, 2.22, 31.22], [0.01, 0.01, 7.03], [-1.91, 3.33, 8.53], [0.01, 4.44, 9.28], [0.01, 4.44, 11.63], [-1.91, 5.55, 12.41], [-1.92, 5.54, 14.76], [-1.92, 3.33, 15.54], [-1.92, 3.33, 17.89], [0.0, 4.43, 18.68], [0.0, 4.43, 21.03], [-1.92, 5.54, 21.81], [-1.92, 5.54, 24.16], [-1.92, 3.33, 24.95], [5.75, 3.31, 27.3], [-0.03, 4.44, 28.08], [-0.05, 4.43, 30.43], [-1.96, 5.58, 31.19], [-1.91, 3.33, 7.03], [3.85, 0.0, 8.53], [5.77, 1.11, 9.28], [5.77, 1.11, 11.63], [3.85, 2.22, 12.41], [3.84, 2.22, 14.76], [3.84, 0.0, 15.54], [3.84, 0.0, 17.89], [5.76, 1.11, 18.68], [5.76, 1.11, 21.03], [3.84, 2.22, 21.81], [3.84, 2.22, 24.16], [3.84, 0.0, 24.95], [-0.0, 6.65, 27.3], [5.77, 1.08, 28.08], [5.78, 1.08, 30.44], [3.88, 2.22, 31.19], [3.85, 0.01, 7.03], [1.93, 3.33, 8.53], [3.85, 4.44, 9.28], [3.85, 4.44, 11.63], [1.93, 5.55, 12.41], [1.92, 5.54, 14.76], [1.92, 3.33, 15.54], [1.92, 3.33, 17.89], [3.84, 4.43, 18.68], [3.84, 4.43, 21.03], [1.92, 5.54, 21.81], [1.92, 5.54, 24.16], [1.92, 3.33, 24.95], [1.91, 3.34, 27.3], [3.84, 4.43, 28.08], [3.83, 4.43, 30.44], [1.89, 5.49, 31.19], [1.93, 3.33, 7.03], [2.56, 2.22, 62.15], [0.0, 2.22, 60.47], [-2.56, 6.66, 58.42], [2.56, 2.22, 56.4], [-0.0, 2.22, 54.7], [-2.56, 6.65, 51.72], [2.56, 6.65, 50.02], [-0.0, 2.22, 48.0], [-2.56, 6.65, 45.98], [2.56, 6.65, 44.29], [-0.0, 2.22, 41.31], [-2.56, 6.65, 39.61], [2.47, 2.22, 37.54], [0.0, 2.23, 33.92], [-2.31, 6.19, 33.72], [-1.28, 4.44, 62.15], [3.84, 4.44, 60.47], [5.12, 2.22, 58.42], [-1.28, 4.43, 56.4], [3.84, 4.44, 54.7], [5.12, 2.22, 51.72], [2.56, 2.22, 50.02], [3.84, 4.43, 48.0], [5.12, 2.22, 45.98], [2.56, 2.22, 44.29], [3.84, 4.44, 41.31], [5.12, 2.22, 39.61], [-1.24, 4.35, 37.54], [3.84, 4.44, 35.9], [4.59, 2.23, 33.72], [2.56, 6.66, 62.15], [0.0, 6.65, 60.47], [1.28, 4.44, 58.42], [2.56, 6.65, 56.4], [-0.0, 6.65, 54.7], [1.28, 4.44, 51.72], [-1.28, 4.44, 50.02], [-0.0, 6.65, 48.0], [1.28, 4.43, 45.98], [-1.28, 4.44, 44.29], [-0.0, 6.65, 41.31], [1.28, 4.44, 39.61], [6.45, 0.08, 37.53], [-0.0, 6.66, 35.86], [1.55, 4.89, 33.72]], "largest_force_eV_per_A": 0.023}, "spins_of_the_dangling_bonds": ["from a start with opposed spins, and in our DFT code's spheres, the 4 atoms with dangling bonds on Si's joining face keep 0.23 µB, of both signs, when it's bare, and next to none in the joined cell", "spin on the dangling bonds of its joining face lowers Si's bare slab by 0.21 J/m², once it's relaxed again", "starting the dangling bonds with spin lowers the joined cell by next to nothing"], "notes_on_the_results": {"warnings": ["Alone, the slab of Si isn't fully reconstructed, and only its spins keep states out of the depths of its gap. Its bare levels, the dipole and the work may therefore be far from a real surface's, and so may the line-up where the crystals hardly bond.", "Spin–orbit coupling may close or invert Bi₂Te₃'s gap, so its edges may be out by a few tenths of an eV.", "The joined cell has next to no gap in r²SCAN, so the offsets depend on how the states there are filled.", "The joined cell has rearranged, moving an atom of Bi in Bi₂Te₃ by 1.7 Å, and another search could end elsewhere.", "The crystals have begun to react or mix, and the values include that. These atoms have lost at least half of their shortest bonds to their own crystal, and are bonded to the other: 1 Bi of Bi₂Te₃ (from Te to Si).", "The dangling bonds' spins were started only in the collinear ways that the method names, on structures that were found without them. r²SCAN often favours magnetism too much, and the real face may have none.", "The comparison with measurements had no search of the whole zone, and took every spin–orbit shift from r²SCAN, so it doesn't test how the edges of Bi₂Te₃ are found here."]}, "run_times": ["structure search with the learned potential PET-MAD and D3 (113 atoms): 191 s on 16 vCPUs (AMD EPYC).", "r²SCAN+rVV10 potentials and edges of a bulk crystal in our DFT code, 2 runs (2 to 5 atoms): 5 to 7 s each on 16 vCPUs (AMD EPYC, Intel Xeon).", "HSE06 band edges of a bulk crystal in our DFT code, 2 runs (2 to 5 atoms): 6 to 10 s each on 16 vCPUs (AMD EPYC, Intel Xeon).", "r²SCAN+rVV10 relaxation of a slab in our DFT code, 3 runs (45 to 113 atoms): 52 to 1,016 s each on 16 vCPUs (AMD EPYC, Intel Xeon).", "r²SCAN+rVV10 single point of a slab in our DFT code, 3 runs (45 to 113 atoms): 27 to 192 s each on 16 vCPUs (AMD EPYC, Intel Xeon).", "r²SCAN+rVV10 single point of a slab, from further starts of its spins, in our DFT code, 4 runs (68 to 113 atoms): 52 to 542 s each on 16 vCPUs (AMD EPYC, Intel Xeon).", "r²SCAN+rVV10 relaxation of a slab, from further starts of its spins, in our DFT code (68 atoms): 132 s on 16 vCPUs (AMD EPYC).", "HSE06 band edges of Si, at listed points and over the zone, in our DFT code (2 atoms): 7 s on 16 vCPUs (AMD EPYC).", "HSE06 band edges of Bi₂Te₃, at listed points and over the zone, in our DFT code (5 atoms): 14 s on 16 vCPUs (AMD EPYC).", "HSE06 band edges of Bi₂Te₃ over the zone, without and with spin–orbit coupling, each started from r²SCAN, in our DFT code (5 atoms): 174 s on 16 vCPUs (Intel Xeon)."]}